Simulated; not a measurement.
{"property": "local vibrational modes of a defect", "host": "wurtzite AlN", "formula": "AlN", "defect": "O on a site of N", "symbol": "O_N", "charge": "-1", "space_group_of_the_host": "P6_3mc", "series": ["Local modes of an atom on a site of N in wurtzite AlN", "Local modes of O_N in wurtzite AlN, by charge", "Local modes of O_N(-1) across hosts"], "method": "Every value is calculated by DFT, and not measured, in the plane-wave PAW program VASP 6.6.1, and is in the meta-GGA r²SCAN unless it's under another method's name. The cell has 72 sites, on the lattice of r²SCAN in our DFT code, with one mean-value k-point, a cutoff of 500 eV and the PAW files Al, N_GW_new and O_GW_new. Its charge has a uniform background, and its forces no correction for that. Each run began with a rough one in PBEsol, from neutral atoms, whose mismatch in charge can set off a BRMIX warning there. The form and spin that it starts from were the lowest at this charge in HSE06, in a search of many sites, shapes and spins in our DFT code, on an earlier build, in which this charge is stable for some Fermi levels. That leaves out states whose carrier spreads into the host's bands. Such a search misses a lower form in about 4% of cases. r²SCAN relaxed that start, and moved the light atom (O#1) by ±0.02 Å along three axes. The other force constants began as the perfect supercell's in r²SCAN, with guessed springs for new bonds. Those that a local mode needs were then calculated, by further moves along it, until at least 95% of it lay along calculated moves. That analysis is by our own code. To compare methods, the screened hybrid HSE06 and the GGAs PBEsol and RPBE were each set to relax the defect in that cell, and to move one light atom there along its stiffest axis. All keep that one lattice. Each method's own would change its values. There is no dispersion term, spin–orbit coupling, temperature or zero-point expansion of the lattice.", "lab_check": "For modes of heavier atoms, r²SCAN passed a check against 45 measured lines in semiconductors, with none in an oxide. It found no mode for one. Its harmonic values of the rest were 2.0% off on average and 9% at worst, and its changes between defects in one host were 8% off, with the right sign in 269 of the 270 that were over 3%. HSE06 was about 2% off, and PBEsol and RPBE 3 to 4% too low. Over both H and heavier atoms, 45 isotope shifts were 4.6% off. Most of the measured lines were read in abstracts, reviews and tables, and no mode in a gap of the host's bands was among them.", "known_error": "In 95 defects in oxides, nitrides and other crystals with wide gaps, a cell of about twice this size changed local modes by 0.5% on average and 2.6% at most, but for one that relaxed otherwise. A 2×2×2 k-mesh changed those of about 120 defects by 0.2% on average and 3% at most. Harder PAW files at 950 eV changed 115 defects' modes by 0.5% on average and 7% at most. Moving every atom changed three defects' by at most 0.2%. A mode near a band's edge can count as local in one cell and not in another, and one can be missed if it's weakly localised, above all in a gap, or if it lies mostly on a displaced neighbour. Under 1,000 cm⁻¹ HSE06's values, which come from its forces, are now and then rough. ", "definitions": "A local mode here lies outside the perfect crystal's phonon bands (over 1% above their top, or in a gap and 2.5% clear of them), and has at least 30% of its kinetic energy on the light atoms and their neighbours. The defect's other atoms may have modes of their own, which are given apart, and only where they were calculated and lie over 2% above the bands. The point group is that of the atoms within about 3 Å of the defect, to 0.05 Å. Modes that it makes degenerate are given as one, at their mean, since the cell's shape and its k-points can split them, and can lower the point group too. Wavenumbers are harmonic unless they're called anharmonic, and are for each element's commonest isotope. Whether a mode shows in infrared absorption or Raman scattering isn't calculated. A light atom's force constants and own wavenumbers are with every other atom held, along its three principal axes, and aren't lines of a spectrum. Its quartiles are those of the wavenumbers among which its kinetic energy along that axis is shared once all atoms move. Inside the host's bands these are rough, since they rest mostly on the perfect crystal's force constants, and are no sharp lines. A small v is a vacancy.", "structure_in_r²SCAN": {"shape": "One O lies 0.89 Å from a 4-fold site of N, with 3 Al at 1.75 to 1.84 Å.", "point_group": "Cs", "atoms_Å": {"O#1": "0.000 0.000 0.000", "Al#2": "-0.541 0.309 -1.633", "Al#3": "0.854 1.200 1.090", "Al#4": "-0.628 -1.331 1.097"}, "largest_force_left_eV/Å": 0.01}, "electrons_in_r²SCAN": {"net_spin_μB": 0, "least_gap_within_one_spin_at_the_k_point_eV": 2.3, "energies_of_other_net_spins_above_it_unrelaxed_eV": {"2 μB": 1.43}}, "top_of_the_host's_phonon_bands_in_r²SCAN": "898 cm⁻¹, from the force constants of a perfect cell of 160 sites. Those lack the long-range field of the longest longitudinal optical waves, which may lie higher, or in a gap. Without that field a gap among the optical bands can also close, and a mode in it then isn't listed.", "local_modes": "In r²SCAN none was found about O#1, whose motion is shared among the host's own modes, or only weakly localised.", "light_atoms_in_r²SCAN": [{"atom": "O#1", "neighbours_Å": {"Al#2": 1.747, "Al#3": 1.832, "Al#4": 1.835}, "principal_axes": [{"axis": "0.21 -0.12 0.97", "force_constant_eV/Å²": 28.9, "own_wavenumber_cm⁻¹": 700, "quartiles_cm⁻¹": [510, 790, 840]}, {"axis": "0.51 0.86 -0.01", "force_constant_eV/Å²": 17.7, "own_wavenumber_cm⁻¹": 549, "quartiles_cm⁻¹": [410, 570, 640]}, {"axis": "0.83 -0.50 -0.25", "force_constant_eV/Å²": 6.33, "own_wavenumber_cm⁻¹": 328, "quartiles_cm⁻¹": [190, 250, 330]}]}], "own_wavenumber_of_O#1_along_its_stiffest_axis": {"by_method_cm⁻¹": {"r²SCAN": 700, "HSE06": 688, "PBEsol": 676, "RPBE": 684}, "methods'_range_as_%_of_their_mean": 3.6}, "bonds_by_method_Å": {"O#1–Al#2": {"r²SCAN": 1.747, "HSE06": 1.751, "PBEsol": 1.758, "RPBE": 1.758}}, "host_crystal": {"primitive_cell_Å": ["3.1071 0.0000 0.0000", "-1.5536 2.6908 0.0000", "0.0000 0.0000 4.9789"], "supercell_matrices": {"72 sites": [[-3, -1, -1], [3, 1, -1], [0, -3, 1]]}}, "run_times": ["r²SCAN relaxation, force constants and local modes, in VASP, in the small cell (72 atoms): 963 s on 16 vCPUs (AMD EPYC).", "HSE06 relaxation and displacements, in VASP, in the small cell (72 atoms): 809 s on 16 vCPUs (Intel Xeon).", "PBEsol relaxation and displacements, in VASP, in the small cell (72 atoms): 117 s on 16 vCPUs (AMD EPYC).", "RPBE relaxation and displacements, in VASP, in the small cell (72 atoms): 155 s on 16 vCPUs (Intel Xeon).", "r²SCAN single point at another spin, in VASP, in the small cell (72 atoms): 69 s on 16 vCPUs (AMD EPYC)."]}